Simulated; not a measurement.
{"material": "Fm-3m HfN(100) on F-43m CdSe(110)", "family": "metals on semiconductors and insulators", "design": {"substrate": "CdSe F-43m", "film": "HfN", "fit": 1}, "method": "One abrupt interface between two stoichiometric slabs in vacuum, at 0 K, with the film strained to the substrate. Each crystal was relaxed beforehand in r²SCAN+rVV10 in VASP. The learned potential PET-MAD ranked its faces and endings, and with D3 chose the arrangement, and but for a ferromagnet set the film's thinning and inner displacements and each slab's far face, which DFT holds as they are. r²SCAN+rVV10 in our DFT code (PAW, 480 eV, dipole correction) relaxed up to 6 Å on each side of the interface, and the same atoms of each slab alone, for up to three pairs of endings. The values are those of the pair with the highest work of separation less what its two cuts cost in the potential. Band edges are those of the unstrained bulk crystals in HSE06, plus any spin–orbit shift from r²SCAN in VASP, lined up by the atoms' potentials in each slab's middle, and followed to the interface along any field there.", "check_against_measurements": {"summary": "The barriers were compared with published measurements on 249 pairs, whatever face was measured and with a pair's two barriers related by its measured gap, and were 0.45 eV off for electrons and 0.53 for holes (root mean square), with the largest misses on wide gaps. Their differences between two substrates under one metal beat predicting none, though for electrons only narrowly without the gaps of over 5 eV, but those between two metals on one substrate didn't: they were 0.44 eV off against 0.38, though 70% of those measured at 0.2 eV or more had the right sign. The works were compared with those of 62 pairs, mostly from liquid drops on ceramics or glass and then raised by 28% (the median by which the solid metals' calculated surface energies exceed their liquids' measured surface tensions), and were 0.76 J/m² too high on average, most of all on nitrides, SiC and diamond, and their differences were worse than predicting none (1.04 against 0.54 J/m²). The dipole is unchecked. Where two metals' barriers were calculated to differ by 0.65 eV or more, the measured difference was typically a third of that, so a ranking of metals is the calculation's, and may not hold in real contacts. The 25 electron barriers that were calculated at 0.6 eV or less, with 1.5 eV or more for holes, were 0.5 eV too low on average. About a fifth of the library was added after this comparison: most of its magnets, ordered alloys and semimetals, every crystal of over 24 atoms, and those with Pr, Nd or a noble gas. Eleven electron barriers with those metals, seven of them Cr's, were then 0.77 eV off, or 0.43 without Cr on BN, which was 2.2 eV too low. Three more were stopped unfinished.", "properties": {"electron barrier": {"bar": "missed, with an error in a change of substrate of 0.63 eV, against a bar of 0.40 and 1.31 for predicting no change", "least_change_taken_as_resolved": "0.65 eV"}, "hole barrier": {"bar": "missed, with an error in a change of substrate of 0.80 eV, against a bar of 0.40 and 1.71 for predicting no change", "least_change_taken_as_resolved": "0.8 eV"}}, "failed": {"a barrier's change between two metals on one substrate": "an error of 0.44 eV, against a bar of 0.40 and 0.38 for predicting no change", "work of separation": "an error in a change of 1.04 J/m², against a bar of 0.45 and 0.54 for predicting no change"}}, "known_limit": "Against measurements of liquid metals on crystals with a gap, this method's works of separation did worse than predicting no change. They are those of ideal, clean faces, and can be many times the measured ones, above all on diamond, SiC and nitrides. Our DFT code often warns that a k-mesh, which is shifted off Γ, lacks the crystal's symmetry. For 107 bulk crystals with that warning, the HSE06 gaps were within 0.1 eV of VASP's. Its effect on the slabs is untested.", "warnings": ["Nothing tests whether the two crystals would react, or whether this interface could be grown. Other faces, endings or oxygen contents can give very different values."], "caution": "Some of these results are doubtful; see the notes after them.", "substrate": {"formula": "CdSe", "space_group": "F-43m", "lattice_lengths_A": [6.111, 6.111, 6.111], "face": "(110)", "cells_in_the_ending": 1, "outer_planes_before_relaxing": "CdSe, CdSe at 2.2 Å", "hse06_gap_eV": 1.39, "spin_orbit_coupling_included": true, "bare_ionisation_energy_eV": 6.18, "bare_electron_affinity_eV": 4.79}, "film": {"formula": "HfN", "space_group": "Fm-3m", "lattice_lengths_A": [4.514, 4.514, 4.514], "face": "(100)", "cells_in_the_ending": 1, "outer_planes_before_relaxing": "HfN, HfN at 2.3 Å", "bare_work_function_eV": 2.19}, "fit": "8 cells of HfN(100) on 3 of CdSe(110), with [011] along [001], in 79.2 Å² and 162 atoms; the film is strained by +1.5% and −4.3% in the plane and +0.6% along its normal", "values": {"electron_barrier_eV": -0.33, "hole_barrier_eV": 1.72, "work_of_separation_J_per_m2": 1.23, "shortest_distance_across_A": 2.77, "interface_dipole_eV": -2.27}, "standard_errors": {"electron_barrier_eV": 0.33, "hole_barrier_eV": 0.33}, "definitions": {"electron_barrier_eV": "The substrate's conduction edge less the Fermi level.", "hole_barrier_eV": "The Fermi level less the substrate's valence edge.", "work_of_separation_J_per_m2": "The energy to part the interface into two relaxed slabs, with the film still strained.", "shortest_distance_across_A": "The shortest distance between an atom of the substrate and one of the film.", "interface_dipole_eV": "How far joining raises the film's levels against the substrate's, from where a common vacuum level puts them.", "standard_errors": "Rough allowances for tied endings, a field in a slab or charge in r²SCAN's bands. They aren't statistical, and leave out the method's own error."}, "search": ["the learned potential PET-MAD, with D3's dispersion, relaxed 32 placings, and has a work of separation of 1.03 J/m² for this one", "CdSe ends, before relaxing and in one cell of its face, in CdSe, CdSe at 2.2 Å", "HfN ends, before relaxing and in one cell of its face, in HfN, HfN at 2.3 Å"], "other_endings": [], "bonding": "shortest distance across 2.77 Å (Hf–Se, the film's atom first); contacts within 1.17 times their covalent radii and 0.7 Å of both atoms' shortest: Hf–Se 5.0 per nm² at 2.77–2.92 Å, Hf–Cd 5.0 per nm² at 2.93–3.25 Å", "structure": {"cell_A": [[0.0, 6.111, 0.0], [-12.963, 0.0, 0.0], [0.0, 0.0, 50.4]], "symbols": "Cd Se Cd Se Cd Se Cd Se Cd Se Cd Se Cd Se Cd Se Cd Se Cd Se Cd Se Cd Se Cd Se Cd Se Cd Se Cd Se Cd Se Cd Se Cd Se Cd Se Cd Se Cd Se Cd Se Cd Se Cd Se Cd Se Cd Se Cd Se Cd Se Cd Se Cd Se Cd Se Cd Se Hf N Hf N Hf N Hf N Hf N Hf N Hf N Hf N Hf N Hf N Hf N Hf N Hf N Hf N Hf N Hf N Hf N Hf N Hf N Hf N Hf N Hf N Hf N Hf N Hf N Hf N Hf N Hf N Hf N Hf N Hf N Hf N Hf N Hf N Hf N Hf N Hf N Hf N Hf N Hf N Hf N Hf N Hf N Hf N Hf N Hf N Hf N Hf N", "substrate_atoms": 66, "positions_from_the_learned_potential_A": [[-8.64, 0.48, 7.92], [-6.48, 1.69, 7.19], [-6.48, 3.07, 9.42], [-8.64, 4.6, 9.58], [-8.64, 0.04, 11.74], [-6.48, 1.57, 11.65], [-6.48, 3.06, 13.85], [-8.64, 4.58, 13.85], [-8.64, 0.0, 16.01], [-6.48, 1.53, 16.01], [-6.48, 3.06, 18.17], [-8.64, 4.58, 18.17], [-8.64, 0.0, 20.33], [-6.48, 1.53, 20.33], [-6.48, 3.06, 22.49], [-8.64, 4.58, 22.49], [-8.64, 0.01, 24.59], [-6.5, 1.58, 24.71], [-6.39, 3.11, 26.87], [-8.65, 4.5, 26.74], [-8.65, 0.38, 28.34], [-6.44, 1.52, 29.01], [-4.32, 0.48, 7.92], [-2.15, 1.69, 7.19], [-2.16, 3.07, 9.42], [-4.32, 4.6, 9.58], [-4.32, 0.04, 11.74], [-2.16, 1.57, 11.65], [-2.16, 3.06, 13.85], [-4.32, 4.58, 13.85], [-4.32, 0.0, 16.01], [-2.16, 1.53, 16.01], [-2.16, 3.06, 18.17], [-4.32, 4.58, 18.17], [-4.32, 0.0, 20.33], [-2.16, 1.53, 20.33], [-2.16, 3.06, 22.49], [-4.32, 4.58, 22.49], [-4.35, 0.07, 24.56], [-2.16, 1.55, 24.68], [-2.17, 3.18, 26.72], [-4.32, 4.69, 26.75], [-4.03, 5.9, 29.05], [-2.16, 2.02, 29.15], [-12.96, 0.48, 7.92], [-10.8, 1.69, 7.19], [-10.8, 3.07, 9.42], [-12.96, 4.6, 9.58], [-12.96, 0.04, 11.74], [-10.8, 1.57, 11.65], [-10.8, 3.06, 13.85], [0.0, 4.58, 13.85], [0.0, 0.0, 16.01], [-10.8, 1.53, 16.01], [-10.8, 3.06, 18.17], [0.0, 4.58, 18.17], [0.0, 0.0, 20.33], [-10.8, 1.53, 20.33], [-10.8, 3.06, 22.49], [0.0, 4.58, 22.49], [-12.93, 0.07, 24.56], [-10.78, 1.57, 24.71], [-10.9, 3.11, 26.87], [-0.01, 4.69, 26.75], [-0.29, 5.9, 29.05], [-10.85, 1.52, 29.01], [-2.15, 0.26, 43.0], [-3.77, 4.84, 43.21], [-3.78, 4.84, 40.83], [-2.15, 0.25, 40.85], [-2.16, 0.26, 38.57], [-3.78, 4.84, 38.57], [-3.78, 4.84, 36.3], [-2.16, 0.25, 36.35], [-2.16, 0.27, 34.08], [-3.77, 4.84, 34.0], [-3.78, 4.82, 31.79], [-2.15, 0.25, 31.91], [-11.88, 0.26, 43.0], [-0.53, 4.84, 43.21], [-0.54, 4.84, 40.83], [-11.88, 0.25, 40.85], [-11.88, 0.26, 38.57], [-0.54, 4.84, 38.57], [-0.54, 4.84, 36.3], [-11.88, 0.26, 36.35], [-11.9, 0.27, 34.07], [-0.54, 4.84, 34.0], [-0.54, 4.82, 31.8], [-11.86, 0.26, 31.88], [-8.63, 0.26, 43.0], [-10.25, 4.84, 43.21], [-10.26, 4.84, 40.83], [-8.64, 0.25, 40.85], [-8.64, 0.26, 38.57], [-10.26, 4.84, 38.57], [-10.26, 4.84, 36.28], [-8.64, 0.25, 36.33], [-8.64, 0.27, 34.05], [-10.26, 4.84, 33.98], [-10.27, 4.84, 31.86], [-8.64, 0.24, 31.74], [-5.39, 0.26, 43.0], [-7.01, 4.84, 43.21], [-7.02, 4.84, 40.83], [-5.39, 0.25, 40.85], [-5.4, 0.26, 38.57], [-7.02, 4.84, 38.57], [-7.02, 4.84, 36.28], [-5.4, 0.26, 36.35], [-5.38, 0.27, 34.07], [-7.01, 4.84, 33.98], [-7.01, 4.84, 31.86], [-5.42, 0.26, 31.89], [-2.15, 3.31, 43.0], [-3.77, 1.78, 43.21], [-3.78, 1.78, 40.83], [-2.15, 3.31, 40.85], [-2.16, 3.31, 38.57], [-3.78, 1.78, 38.57], [-3.78, 1.78, 36.3], [-2.16, 3.31, 36.35], [-2.16, 3.29, 34.08], [-3.77, 1.78, 33.93], [-3.74, 1.73, 31.52], [-2.15, 3.32, 31.88], [-11.88, 3.31, 43.0], [-0.53, 1.78, 43.21], [-0.54, 1.78, 40.83], [-11.88, 3.31, 40.85], [-11.88, 3.31, 38.57], [-0.54, 1.78, 38.57], [-0.54, 1.78, 36.31], [-11.88, 3.31, 36.33], [-11.9, 3.29, 34.06], [-0.54, 1.78, 33.94], [-0.58, 1.73, 31.48], [-11.91, 3.3, 31.77], [-8.63, 3.31, 43.0], [-10.25, 1.78, 43.21], [-10.26, 1.78, 40.83], [-8.64, 3.31, 40.85], [-8.64, 3.31, 38.57], [-10.26, 1.78, 38.57], [-10.26, 1.78, 36.28], [-8.64, 3.31, 36.33], [-8.64, 3.29, 34.04], [-10.26, 1.78, 33.97], [-10.28, 1.79, 31.7], [-8.64, 3.32, 31.71], [-5.39, 3.31, 43.0], [-7.01, 1.78, 43.21], [-7.02, 1.78, 40.83], [-5.39, 3.31, 40.85], [-5.4, 3.31, 38.57], [-7.02, 1.78, 38.57], [-7.02, 1.78, 36.28], [-5.4, 3.31, 36.33], [-5.38, 3.29, 34.06], [-7.01, 1.78, 33.97], [-7.0, 1.79, 31.69], [-5.36, 3.3, 31.76]], "relaxed_positions_A": [[-8.64, 0.48, 7.92], [-6.48, 1.69, 7.19], [-6.48, 3.07, 9.42], [-8.64, 4.6, 9.58], [-8.64, 0.04, 11.74], [-6.48, 1.57, 11.65], [-6.48, 3.06, 13.85], [-8.64, 4.58, 13.85], [-8.64, 0.0, 16.01], [-6.48, 1.53, 16.01], [-6.48, 3.06, 18.17], [-8.64, 4.58, 18.17], [-8.64, 0.0, 20.33], [-6.48, 1.53, 20.33], [-6.48, 3.06, 22.49], [-8.64, 4.58, 22.49], [-8.64, -0.0, 24.63], [-6.52, 1.58, 24.7], [-6.39, 3.11, 26.89], [-8.64, 4.52, 26.78], [-8.64, 0.42, 28.4], [-6.4, 1.52, 29.03], [-4.32, 0.48, 7.92], [-2.15, 1.69, 7.19], [-2.16, 3.07, 9.42], [-4.32, 4.6, 9.58], [-4.32, 0.04, 11.74], [-2.16, 1.57, 11.65], [-2.16, 3.06, 13.85], [-4.32, 4.58, 13.85], [-4.32, 0.0, 16.01], [-2.16, 1.53, 16.01], [-2.16, 3.06, 18.17], [-4.32, 4.58, 18.17], [-4.32, 0.0, 20.33], [-2.16, 1.53, 20.33], [-2.16, 3.06, 22.49], [-4.32, 4.58, 22.49], [-4.35, 0.09, 24.57], [-2.16, 1.56, 24.66], [-2.16, 3.15, 26.77], [-4.31, 4.67, 26.69], [-3.95, 5.85, 29.04], [-2.16, 2.0, 29.16], [-12.96, 0.48, 7.92], [-10.8, 1.69, 7.19], [-10.8, 3.07, 9.42], [-12.96, 4.6, 9.58], [-12.96, 0.04, 11.74], [-10.8, 1.57, 11.65], [-10.8, 3.06, 13.85], [0.0, 4.58, 13.85], [0.0, 0.0, 16.01], [-10.8, 1.53, 16.01], [-10.8, 3.06, 18.17], [0.0, 4.58, 18.17], [0.0, 0.0, 20.33], [-10.8, 1.53, 20.33], [-10.8, 3.06, 22.49], [0.0, 4.58, 22.49], [-12.93, 0.09, 24.57], [-10.77, 1.58, 24.7], [-10.9, 3.11, 26.89], [-0.01, 4.67, 26.69], [-0.37, 5.85, 29.04], [-10.88, 1.52, 29.03], [-2.15, 0.25, 43.01], [-3.77, 4.83, 43.22], [-3.78, 4.83, 40.84], [-2.15, 0.25, 40.86], [-2.16, 0.25, 38.59], [-3.78, 4.83, 38.59], [-3.78, 4.83, 36.29], [-2.16, 0.25, 36.38], [-2.16, 0.25, 34.09], [-3.77, 4.83, 33.97], [-3.78, 4.81, 31.77], [-2.16, 0.23, 31.91], [-11.88, 0.25, 43.01], [-0.53, 4.83, 43.22], [-0.54, 4.83, 40.84], [-11.88, 0.25, 40.86], [-11.88, 0.25, 38.59], [-0.54, 4.83, 38.59], [-0.54, 4.83, 36.29], [-11.88, 0.25, 36.38], [-11.9, 0.25, 34.09], [-0.54, 4.83, 33.97], [-0.54, 4.81, 31.77], [-11.86, 0.24, 31.9], [-8.64, 0.25, 43.01], [-10.25, 4.83, 43.22], [-10.26, 4.83, 40.84], [-8.64, 0.25, 40.86], [-8.64, 0.25, 38.59], [-10.26, 4.83, 38.59], [-10.26, 4.83, 36.25], [-8.64, 0.25, 36.38], [-8.64, 0.26, 34.08], [-10.27, 4.83, 33.94], [-10.27, 4.83, 31.85], [-8.64, 0.24, 31.74], [-5.39, 0.25, 43.01], [-7.01, 4.83, 43.22], [-7.02, 4.83, 40.84], [-5.4, 0.25, 40.86], [-5.4, 0.25, 38.59], [-7.02, 4.83, 38.59], [-7.02, 4.83, 36.25], [-5.4, 0.25, 36.38], [-5.38, 0.25, 34.09], [-7.01, 4.83, 33.94], [-7.01, 4.83, 31.85], [-5.42, 0.24, 31.9], [-2.15, 3.3, 43.01], [-3.77, 1.78, 43.22], [-3.78, 1.77, 40.84], [-2.15, 3.3, 40.86], [-2.16, 3.3, 38.59], [-3.78, 1.78, 38.59], [-3.78, 1.78, 36.28], [-2.16, 3.3, 36.39], [-2.16, 3.29, 34.1], [-3.77, 1.77, 33.91], [-3.74, 1.73, 31.6], [-2.16, 3.31, 31.89], [-11.88, 3.3, 43.01], [-0.53, 1.78, 43.22], [-0.54, 1.77, 40.84], [-11.88, 3.3, 40.86], [-11.88, 3.3, 38.59], [-0.54, 1.78, 38.59], [-0.54, 1.78, 36.28], [-11.88, 3.3, 36.38], [-11.91, 3.29, 34.09], [-0.54, 1.77, 33.91], [-0.58, 1.73, 31.59], [-11.9, 3.3, 31.79], [-8.64, 3.3, 43.01], [-10.25, 1.78, 43.22], [-10.26, 1.77, 40.84], [-8.64, 3.3, 40.86], [-8.64, 3.3, 38.59], [-10.26, 1.78, 38.59], [-10.26, 1.78, 36.25], [-8.64, 3.3, 36.38], [-8.64, 3.29, 34.09], [-10.26, 1.77, 33.94], [-10.28, 1.78, 31.72], [-8.64, 3.31, 31.76], [-5.39, 3.3, 43.01], [-7.01, 1.78, 43.22], [-7.02, 1.77, 40.84], [-5.4, 3.3, 40.86], [-5.4, 3.3, 38.59], [-7.02, 1.78, 38.59], [-7.02, 1.78, 36.25], [-5.4, 3.3, 36.38], [-5.37, 3.29, 34.09], [-7.02, 1.77, 33.94], [-7.0, 1.78, 31.72], [-5.38, 3.3, 31.79]], "largest_force_eV_per_A": 0.047}, "notes_on_the_results": {"warnings": ["The Fermi level has reached r²SCAN's own conduction band, whose carriers hold it back, so the barriers are less sure. The edges are read just behind the relaxed atoms.", "A negative barrier's size isn't reliable, since the edges were corrected after the charge had settled, and the k-mesh misses the band's extremum. It means that there is little or no barrier, and that the other is about the gap."]}, "run_times": ["structure search with the learned potential PET-MAD and D3 (162 atoms): 198 s on 16 vCPUs (AMD EPYC).", "r²SCAN+rVV10 potentials and edges of a bulk crystal in our DFT code (2 atoms): 6 s on 16 vCPUs (Intel Xeon).", "HSE06 band edges of a bulk crystal in our DFT code (2 atoms): 11 s on 16 vCPUs (Intel Xeon).", "r²SCAN+rVV10 relaxation of a slab in our DFT code, 3 runs (66 to 162 atoms): 65 to 3,519 s each on 16 vCPUs (AMD EPYC, Intel Xeon).", "r²SCAN+rVV10 single point of a slab in our DFT code (162 atoms): 655 s on 60 vCPUs (AMD EPYC).", "r²SCAN+rVV10 single point of a slab in our DFT code, 2 runs (66 to 96 atoms): 124 to 157 s each on 16 vCPUs (AMD EPYC, Intel Xeon)."]}